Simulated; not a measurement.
{"formula": "Ge2OF5", "space_group": "C2/m", "property": "dielectric response", "method": {"name": "r²SCAN perturbation theory, at 0 K", "program": "dft", "known_error": "In our tests against measurements, in r²SCAN, electronic permittivities of main-group and closed-shell compounds were typically 4% too high (65 crystals), and static ones from 20 to 40 were 16% off (20, mostly measured at room temperature)."}, "notes": ["The indices and the reflectance, at normal incidence, hold well below the gap and above the vibrations, and the polarisability is by Clausius and Mossotti's relation. A single permittivity is a mean over directions, and the single index and the reflectance follow from the mean electronic permittivity. The principal indices are listed lowest first, and the birefringence is their spread.", "Tensors have x along a and y in the plane of a and b, and a Born tensor is that of the atom at its site's listed position, with a row for each direction of the field. An element's sites are numbered in the structure's order.", "The listed frequencies are harmonic, at Γ and transverse, with each degenerate set given once. Stability away from Γ wasn't calculated.", "The remaining notes are on the crystal's structure and ground state.", "The gap of a halide in r²SCAN is typically 25 to 35% too narrow, by our tests."], "values": {"static_permittivity": 37.8, "electronic_permittivity": 2.83, "ionic_permittivity": 35.0, "refractive_index": 1.68, "principal_refractive_indices": [1.65, 1.695, 1.703], "birefringence": 0.053, "reflectance_below_the_gap": 0.065, "electronic_polarisability_Å3_per_formula_unit": 8.25, "static_permittivity_tensor": [[29.9, 0, -7.5], [0, 44.5, 0], [-7.5, 0, 39.1]], "electronic_permittivity_tensor": [[2.74, 0, -0.05], [0, 2.9, 0], [-0.05, 0, 2.85]], "born_charges_e": [{"site": "Ge1", "mean": 4.12, "tensor": [[4.01, 0, -0.42], [0, 4.82, 0], [0.39, 0, 3.53]]}, {"site": "Ge2", "mean": 3.66, "tensor": [[3.21, 0, -0.18], [0, 3.63, 0], [0.05, 0, 4.12]]}, {"site": "Ge3", "mean": 4.07, "tensor": [[4.17, 0, 0.28], [0, 4.01, 0], [-0.34, 0, 4.02]]}, {"site": "O", "mean": -1.8, "tensor": [[-1.28, 0, 0.31], [0, -2.57, 0], [0.43, 0, -1.55]]}, {"site": "F1", "mean": -1.15, "tensor": [[-0.93, 0, 0.5], [0, -0.88, 0], [0.32, 0, -1.65]]}, {"site": "F2", "mean": -1.28, "tensor": [[-2.13, 0, -0.4], [0, -0.81, 0], [-0.36, 0, -0.92]]}, {"site": "F3", "mean": -1.24, "tensor": [[-1.77, 0, -0.84], [0, -0.64, 0], [-0.82, 0, -1.31]]}, {"site": "F4", "mean": -1.24, "tensor": [[-0.84, 0.28, 0.22], [0.32, -1.67, -0.75], [0.28, -0.65, -1.21]]}], "infrared_active_frequencies_cm-1": [52, 56, 83, 123, 128, 190, 191, 206, 242, 251, 254, 284, 296, 328, 346, 354, 384, 493, 530, 533, 591, 621, 652, 674], "permittivity_that_each_adds": [10.8, 12.0, 7.89, 0.25, 0.2, 0.65, 0.46, 0.27, 0.51, 0.0, 0.13, 0.01, 0.14, 0.45, 0.08, 0.06, 0.01, 0.03, 0.27, 0.08, 0.24, 0.3, 0.09, 0.02], "other_optical_frequencies_cm-1": [67, 133, 149, 153, 195, 214, 237, 246, 272, 277, 289, 346, 388, 403, 428, 535, 544, 573, 627, 679, 806], "highest_polar_longitudinal_frequency_cm-1": 744}, "structure": {"cell": {"a": 8.509, "b": 6.208, "c": 7.698, "beta": 116.32}, "sites": [["Ge", "2a", 0, 0, 0], ["Ge", "2c", 0, 0, 0.5], ["Ge", "4i", 0.4726, 0, 0.1728], ["O", "4g", 0, 0.3064, 0], ["F", "4i", 0.1076, 0, 0.2548], ["F", "4i", 0.2173, 0, 0.9933], ["F", "4i", 0.3032, 0, 0.6531], ["F", "8j", 0.0838, 0.2977, 0.7024]], "relaxed_in": "r²SCAN", "starting_structure": "a guess, made by putting other elements into another crystal's structure, and relaxing or resizing it with learned potentials"}, "ground_state": {"method": "r²SCAN", "program": "dft", "energy_above_hull_meV_per_atom": 0, "magnetic_order": "none"}, "notes_on_the_results": {"notes": ["Of the 35.0 that the ions add to the mean permittivity, 12.0 comes from the vibration at 56 cm⁻¹ (kinetic energy 85% Ge and 14% F), 10.8 from that at 52 cm⁻¹ (86% Ge and 12% F) and 7.89 from that at 83 cm⁻¹ (79% Ge and 19% F). The polar vibrations' mean frequency, weighted by what each adds and taken over inverse squares, is 62 cm⁻¹.", "The lowest optical vibration's kinetic energy is 86% Ge and 12% F, and the highest one's 93% O.", "The structure's symmetry forbids piezoelectricity."]}, "run_times": {"this_property": ["r²SCAN DFPT Γ-point phonons, permittivity and Born charges with their ground state (16 atoms, 63 k-points, further k-points of its own for the field's response): 16 s on 16 vCPUs (AMD EPYC)."]}}